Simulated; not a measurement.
{"series": "Ordered monolayers: R = 11-hydroxyundecyl; bare NiAl(110); 3.46 molecules per nm²", "what_changes": "the head", "about": "These values are gathered from the members' own records, and the series may have further members that aren't given here. A pair of members is compared in the methods that have both. The methods disagree on it if two put it in opposite orders, each by more than any stated margin, and it's otherwise too close to tell if one is within that margin. Signs are counted likewise. A percentage is null where the mean size is within the margin. Agreement between methods doesn't show that they're right.", "quantities": [{"quantity": "the energy of the equation, per molecule, in eV", "methods_and_checks": ["Plane-wave PAW DFT in VASP 6.6.1, at 0 K with no vibrations. rev-vdW-DF2 relaxed the structures, and r²SCAN+rVV10, optB88-vdW and BEEF-vdW are single points on those. These calculations missed our marks against measured monolayers, as their changes of work function are off by 69 to 87%, mostly too negative, and their energies are unchecked. A second, harder search of 55 random layers found a packing over 0.1 eV lower for 3 of them, by up to 0.3 eV (16%). It moved their changes of work function, which depend strongly on the packing, by about 0.14 eV (12%) on average, and by up to 1.6 eV."], "members": [{"member": "R–COOH → RCOO* + ½ H₂", "rev-vdW-DF2": -2.44, "r²SCAN+rVV10": -2.44, "optB88-vdW": -2.96, "BEEF-vdW": -2.19}, {"member": "R–PO(OH)₂ → RPO₃H* + ½ H₂", "rev-vdW-DF2": -3.14, "r²SCAN+rVV10": -3.19, "optB88-vdW": -3.68, "BEEF-vdW": -2.82}, {"member": "R–SH → RS* + ½ H₂", "rev-vdW-DF2": -2.05, "r²SCAN+rVV10": -2.15, "optB88-vdW": -2.36, "BEEF-vdW": -1.52}], "agreement": {"margin": 0.1, "all methods": {"on_each_member's_sign": {"agree": 3, "disagree": 0}, "on_each_pair's_order": {"agree": 3, "disagree": 0}}, "r²SCAN+rVV10 against rev-vdW-DF2": {"on_each_member's_sign": {"agree": 3, "disagree": 0}, "on_each_pair's_order": {"agree": 3, "disagree": 0}, "mean_difference": -0.05, "mean_absolute_difference_as_percent_of_the_mean_size": 2.0, "mean_absolute_difference_in_changes_between_members_as_percent_of_their_mean_size": 9.2}, "optB88-vdW against rev-vdW-DF2": {"on_each_member's_sign": {"agree": 3, "disagree": 0}, "on_each_pair's_order": {"agree": 3, "disagree": 0}, "mean_difference": -0.457, "mean_absolute_difference_as_percent_of_the_mean_size": 18.0, "mean_absolute_difference_in_changes_between_members_as_percent_of_their_mean_size": 21.1}, "BEEF-vdW against rev-vdW-DF2": {"on_each_member's_sign": {"agree": 3, "disagree": 0}, "on_each_pair's_order": {"agree": 3, "disagree": 0}, "mean_difference": 0.367, "mean_absolute_difference_as_percent_of_the_mean_size": 14.4, "mean_absolute_difference_in_changes_between_members_as_percent_of_their_mean_size": 25.7}}}, {"quantity": "the change of work function, in eV", "methods_and_checks": ["Plane-wave PAW DFT in VASP 6.6.1, at 0 K with no vibrations. rev-vdW-DF2 relaxed the structures, and r²SCAN+rVV10, optB88-vdW and BEEF-vdW are single points on those. These calculations missed our marks against measured monolayers, as their changes of work function are off by 69 to 87%, mostly too negative, and their energies are unchecked. A second, harder search of 55 random layers found a packing over 0.1 eV lower for 3 of them, by up to 0.3 eV (16%). It moved their changes of work function, which depend strongly on the packing, by about 0.14 eV (12%) on average, and by up to 1.6 eV."], "members": [{"member": "R–COOH → RCOO* + ½ H₂", "rev-vdW-DF2": -1.77, "r²SCAN+rVV10": -1.91, "optB88-vdW": -1.73, "BEEF-vdW": -1.69}, {"member": "R–PO(OH)₂ → RPO₃H* + ½ H₂", "rev-vdW-DF2": -1.21, "r²SCAN+rVV10": -1.32, "optB88-vdW": -1.2, "BEEF-vdW": -1.15}, {"member": "R–SH → RS* + ½ H₂", "rev-vdW-DF2": -1.48, "r²SCAN+rVV10": -1.62, "optB88-vdW": -1.45, "BEEF-vdW": -1.39}], "agreement": {"margin": 0.3, "all methods": {"on_each_member's_sign": {"agree": 3, "disagree": 0}, "on_each_pair's_order": {"agree": 1, "disagree": 0, "too_close_to_tell": 2}}, "r²SCAN+rVV10 against rev-vdW-DF2": {"on_each_member's_sign": {"agree": 3, "disagree": 0}, "on_each_pair's_order": {"agree": 1, "disagree": 0, "too_close_to_tell": 2}, "mean_difference": -0.13, "mean_absolute_difference_as_percent_of_the_mean_size": 8.7, "mean_absolute_difference_in_changes_between_members_as_percent_of_their_mean_size": 5.4}, "optB88-vdW against rev-vdW-DF2": {"on_each_member's_sign": {"agree": 3, "disagree": 0}, "on_each_pair's_order": {"agree": 1, "disagree": 0, "too_close_to_tell": 2}, "mean_difference": 0.0267, "mean_absolute_difference_as_percent_of_the_mean_size": 1.8, "mean_absolute_difference_in_changes_between_members_as_percent_of_their_mean_size": 5.4}, "BEEF-vdW against rev-vdW-DF2": {"on_each_member's_sign": {"agree": 3, "disagree": 0}, "on_each_pair's_order": {"agree": 1, "disagree": 0, "too_close_to_tell": 2}, "mean_difference": 0.0767, "mean_absolute_difference_as_percent_of_the_mean_size": 5.2, "mean_absolute_difference_in_changes_between_members_as_percent_of_their_mean_size": 5.4}}}]}